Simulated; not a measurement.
{"series": "Thermal ALD from Ir(C2H4)2(acac) and Si2H6", "what_changes": "the film or its face", "about": "These values are gathered from the members' own records, and the series may have further members that aren't given here. A pair of members is compared in the methods that have both. The methods disagree on it if two put it in opposite orders, each by more than any stated margin, and it's otherwise too close to tell if one is within that margin. Signs are counted likewise. A percentage is null where the mean size is within the margin. Agreement between methods doesn't show that they're right.", "quantities": [{"quantity": "the lowest temperature at which one dose of the precursor by itself leaves a C atom a nm² in broken ligands, in K", "methods_and_checks": ["Our own mean-field simulations of thermal ALD on one face of the film, every 25 °C from 50 to 650 °C, with rate constants from plane-wave DFT: rev-vdW-DF2's structures and vibrations, and each functional's single points. Doses are 10 Pa of the precursor for 2 s and 100 Pa of each co-reactant for 10 s. optB88-vdW is close kin to rev-vdW-DF2, and RPBE has no dispersion, which can give a molecule a false barrier to landing. The model has only the film's own surface and buries free carbon only where a quantity says so, so it can miss the decomposition that ends a real window. It assumes that by-products never return, so that an uphill cycle can run, that a dose of Si or B limits itself, and that just one layer of a compound film can react in a cycle, and mixes freely. It also assumes that H and a co-reactant's own species don't crowd the precursor's, though in DFT's layers they do. Many windows rest on that, so a note gives rev-vdW-DF2's value with shared crowding where it differs. Each cycle has its own list of steps, whose choice can change a carbon-bearing precursor's growth hundreds of times, and decide whether there is any. A full layer can jam, since a step's products need their whole size in it, which can give a false lack of growth. Growth can be very sensitive to those sizes: making one residue 7% smaller cut one cycle's a hundredfold, and giving fragments that differ only in H their own sizes, in place of one, moved some onsets by over 200 K, in several functionals alike. Growth counts as the film's where it's near its composition, the precursor doesn't go on depositing with its residues, and no one foreign solid stays favoured, with over one atom a nm² of its foreign elements on the face, through all the doses (in unlimited growth, the precursor's) of the last cycle, or of most of the last ones where they swing. One usually is after some dose, so a real film may be impure. Growth doesn't count as self-limited where a longer dose of the precursor, or of a co-reactant with Al or Zn, was found to raise the deposit steeply, to several layers. All four functionals put every checked deposition from a halide, a carbonyl or RuO4 too far uphill, by about half of its enthalpy's mean size, so a lack of growth, or etching, may be false even where they agree. This model missed our pass mark against published processes (70% of each outcome right, and temperatures within 50 K, better than guessing their median and 75% in order). So did an earlier version, whose cases guided its changes. It ran at its own doses, on flat faces, and is fitted to no case, but wasn't built blind to any. Growth counted, self-limited or not, at any temperature that the paper tried, unless one foreign solid stayed favoured. The figures are rev-vdW-DF2's. Its new cases are too few for a pass. Of 6 processes that grew the metal, it grew it in 3, but all of those are just old cases with one more dose. In 6 that grew an oxide or a nitride, it grew no metal, but nothing else either. For 7 precursors, its temperatures of decomposition were a mean 219 K from the published ones (42% of the absolute temperature; +162 K with its sign), or 120 K (23%; +40 K) if their carbon can become graphite, against 85 K for guessing their median. Many of the published ones are only upper bounds, and one is disputed. On the old cases, which are no test of the changes, it grew the metal in 19 of the 24 that did (RPBE in 4, and rev-vdW-DF2 in 2 if every adsorbate crowds every other), and wrongly in 3 of the 11 that didn't. It was off by 78 K (16%; +58 K) in 18 lowest reported temperatures of growth, against 47 K for guessing, and by 267 K (50%; +255 K) in 8 of decomposition, or 126 K (24%; +37 K) with graphite, against 86 K. Temperatures outside 50 to 650 °C count as those ends, and without graphite 9 of the 15 precursors didn't decompose below 650 °C. Most of the processes that grew the metal burn the ligands of Ru, Rh or Ir, and none confirms the model's growth from a chloride, or of a silicide or an aluminide. The model also missed our pass mark on published processes for Co, Cu, Ni, Pt, W and four nitrides, with no silicide or aluminide among them. They were listed beforehand, but the model was then changed after runs on closely related cycles, and a few weren't calculated. In rev-vdW-DF2 it grew the metal in 13 of 15 that did (7 if every adsorbate crowds every other, and 4 in RPBE), though two of those were only a Cu precursor's own decomposition. The count stayed at 13 until more of nitrogen's steps were added, which made it 14, but that came after these results had been seen, so the gain is no test. It grew the metal in just 2 of 12 more that had been set aside as poorer tests. It grew a conducting nitride in 2 of 10 that did, and only from 450 °C. Of 28 that gave an oxide, another nitride or nothing, it wrongly grew the conductor in 11 (4 with that crowding), and nothing in 14. With O₂ or O₃ as the only co-reactant, all 12 processes of Co, Cu, Ni and W really gave oxides, but it gave the metal in 7. It was off by a mean 122 K (23% of the absolute temperature; +89 K with its sign) in 11 lowest reported temperatures of growth, most of all on the nitrides, against 79 K for guessing their median. In 11 temperatures of decomposition, many only bounds and none on Cu or Ni, it was off by 264 K (51%; +264 K), or 135 K (26%; +84 K) with graphite, against 66 K. Those figures count as 650 °C the 2 that didn't grow below that, and the 7 that didn't decompose (1 with graphite)."], "members": [{"member": "Ir(100)", "note": "Perhaps lower in rev-vdW-DF2, r²SCAN+rVV10, optB88-vdW and RPBE. As the precursor lands, a ligand already lets go of much of its hold on the metal, so its binding includes that, and its first barriers aren't those of the whole molecule. Whether a search finds such a form is partly chance, and can make similar precursors' binding differ by over 2 eV. The precursor's carbon has no sink in the model's main runs, so any that stays shuts the face, and limits the growth by assumption. A lack of deposition by the precursor alone, or a window's upper end, is therefore no sign that it's stable. In the other limit, if its carbon can also become graphite with no barrier, which may be too easy, the precursor alone first goes on depositing at 175 °C in rev-vdW-DF2. Only bare C atoms and chains become graphite, so any other fragments can jam the face, and delay that by over 100 K.", "rev-vdW-DF2": 323.0, "r²SCAN+rVV10": 323.0, "optB88-vdW": 323.0, "RPBE": 323.0}, {"member": "Ir(111)", "note": "None up to 923 K in RPBE. Perhaps lower in rev-vdW-DF2, r²SCAN+rVV10 and optB88-vdW. The precursor's carbon has no sink in the model's main runs, so any that stays shuts the face, and limits the growth by assumption. A lack of deposition by the precursor alone, or a window's upper end, is therefore no sign that it's stable. In the other limit, if its carbon can also become graphite with no barrier, which may be too easy, the precursor alone first goes on depositing at 150 °C in rev-vdW-DF2. Only bare C atoms and chains become graphite, so any other fragments can jam the face, and delay that by over 100 K.", "rev-vdW-DF2": 323.0, "r²SCAN+rVV10": 323.0, "optB88-vdW": 323.0}, {"member": "Ir(211)", "note": "Perhaps lower in rev-vdW-DF2, r²SCAN+rVV10, optB88-vdW and RPBE. In the model all sites are alike, and each fragment and top has the best place that was found, so on this face every site can act as the step's edge, and the terraces have no paths of their own. The precursor's carbon has no sink in the model's main runs, so any that stays shuts the face, and limits the growth by assumption. A lack of deposition by the precursor alone, or a window's upper end, is therefore no sign that it's stable. In the other limit, if its carbon can also become graphite with no barrier, which may be too easy, the precursor alone first goes on depositing at 200 °C in rev-vdW-DF2. Only bare C atoms and chains become graphite, so any other fragments can jam the face, and delay that by over 100 K.", "rev-vdW-DF2": 323.0, "r²SCAN+rVV10": 323.0, "optB88-vdW": 323.0, "RPBE": 323.0}], "agreement": {"margin": 25.0, "all methods but RPBE": {"on_each_member's_sign": {"agree": 3, "disagree": 0}, "on_each_pair's_order": {"agree": 0, "disagree": 0, "too_close_to_tell": 3}}, "all methods": {"on_each_member's_sign": {"agree": 3, "disagree": 0}, "on_each_pair's_order": {"agree": 0, "disagree": 0, "too_close_to_tell": 3}}, "r²SCAN+rVV10 against rev-vdW-DF2": {"on_each_member's_sign": {"agree": 3, "disagree": 0}, "on_each_pair's_order": {"agree": 0, "disagree": 0, "too_close_to_tell": 3}, "mean_difference": 0.0, "mean_absolute_difference_as_percent_of_the_mean_size": 0.0, "mean_absolute_difference_in_changes_between_members_as_percent_of_their_mean_size": null}, "optB88-vdW against rev-vdW-DF2": {"on_each_member's_sign": {"agree": 3, "disagree": 0}, "on_each_pair's_order": {"agree": 0, "disagree": 0, "too_close_to_tell": 3}, "mean_difference": 0.0, "mean_absolute_difference_as_percent_of_the_mean_size": 0.0, "mean_absolute_difference_in_changes_between_members_as_percent_of_their_mean_size": null}, "RPBE against rev-vdW-DF2": {"on_each_member's_sign": {"agree": 2, "disagree": 0}, "on_each_pair's_order": {"agree": 0, "disagree": 0, "too_close_to_tell": 1}, "mean_difference": 0.0, "mean_absolute_difference_as_percent_of_the_mean_size": 0.0, "mean_absolute_difference_in_changes_between_members_as_percent_of_their_mean_size": null}}}, {"quantity": "the lowest temperature at which the precursor by itself goes on depositing if its carbon can also become graphite with no barrier, in K", "methods_and_checks": ["Our own mean-field simulations of thermal ALD on one face of the film, every 25 °C from 50 to 650 °C, with rate constants from plane-wave DFT: rev-vdW-DF2's structures and vibrations, and each functional's single points. Doses are 10 Pa of the precursor for 2 s and 100 Pa of each co-reactant for 10 s. optB88-vdW is close kin to rev-vdW-DF2, and RPBE has no dispersion, which can give a molecule a false barrier to landing. The model has only the film's own surface and buries free carbon only where a quantity says so, so it can miss the decomposition that ends a real window. It assumes that by-products never return, so that an uphill cycle can run, that a dose of Si or B limits itself, and that just one layer of a compound film can react in a cycle, and mixes freely. It also assumes that H and a co-reactant's own species don't crowd the precursor's, though in DFT's layers they do. Many windows rest on that, so a note gives rev-vdW-DF2's value with shared crowding where it differs. Each cycle has its own list of steps, whose choice can change a carbon-bearing precursor's growth hundreds of times, and decide whether there is any. A full layer can jam, since a step's products need their whole size in it, which can give a false lack of growth. Growth can be very sensitive to those sizes: making one residue 7% smaller cut one cycle's a hundredfold, and giving fragments that differ only in H their own sizes, in place of one, moved some onsets by over 200 K, in several functionals alike. Growth counts as the film's where it's near its composition, the precursor doesn't go on depositing with its residues, and no one foreign solid stays favoured, with over one atom a nm² of its foreign elements on the face, through all the doses (in unlimited growth, the precursor's) of the last cycle, or of most of the last ones where they swing. One usually is after some dose, so a real film may be impure. Growth doesn't count as self-limited where a longer dose of the precursor, or of a co-reactant with Al or Zn, was found to raise the deposit steeply, to several layers. All four functionals put every checked deposition from a halide, a carbonyl or RuO4 too far uphill, by about half of its enthalpy's mean size, so a lack of growth, or etching, may be false even where they agree. This model missed our pass mark against published processes (70% of each outcome right, and temperatures within 50 K, better than guessing their median and 75% in order). So did an earlier version, whose cases guided its changes. It ran at its own doses, on flat faces, and is fitted to no case, but wasn't built blind to any. Growth counted, self-limited or not, at any temperature that the paper tried, unless one foreign solid stayed favoured. The figures are rev-vdW-DF2's. Its new cases are too few for a pass. Of 6 processes that grew the metal, it grew it in 3, but all of those are just old cases with one more dose. In 6 that grew an oxide or a nitride, it grew no metal, but nothing else either. For 7 precursors, its temperatures of decomposition were a mean 219 K from the published ones (42% of the absolute temperature; +162 K with its sign), or 120 K (23%; +40 K) if their carbon can become graphite, against 85 K for guessing their median. Many of the published ones are only upper bounds, and one is disputed. On the old cases, which are no test of the changes, it grew the metal in 19 of the 24 that did (RPBE in 4, and rev-vdW-DF2 in 2 if every adsorbate crowds every other), and wrongly in 3 of the 11 that didn't. It was off by 78 K (16%; +58 K) in 18 lowest reported temperatures of growth, against 47 K for guessing, and by 267 K (50%; +255 K) in 8 of decomposition, or 126 K (24%; +37 K) with graphite, against 86 K. Temperatures outside 50 to 650 °C count as those ends, and without graphite 9 of the 15 precursors didn't decompose below 650 °C. Most of the processes that grew the metal burn the ligands of Ru, Rh or Ir, and none confirms the model's growth from a chloride, or of a silicide or an aluminide. The model also missed our pass mark on published processes for Co, Cu, Ni, Pt, W and four nitrides, with no silicide or aluminide among them. They were listed beforehand, but the model was then changed after runs on closely related cycles, and a few weren't calculated. In rev-vdW-DF2 it grew the metal in 13 of 15 that did (7 if every adsorbate crowds every other, and 4 in RPBE), though two of those were only a Cu precursor's own decomposition. The count stayed at 13 until more of nitrogen's steps were added, which made it 14, but that came after these results had been seen, so the gain is no test. It grew the metal in just 2 of 12 more that had been set aside as poorer tests. It grew a conducting nitride in 2 of 10 that did, and only from 450 °C. Of 28 that gave an oxide, another nitride or nothing, it wrongly grew the conductor in 11 (4 with that crowding), and nothing in 14. With O₂ or O₃ as the only co-reactant, all 12 processes of Co, Cu, Ni and W really gave oxides, but it gave the metal in 7. It was off by a mean 122 K (23% of the absolute temperature; +89 K with its sign) in 11 lowest reported temperatures of growth, most of all on the nitrides, against 79 K for guessing their median. In 11 temperatures of decomposition, many only bounds and none on Cu or Ni, it was off by 264 K (51%; +264 K), or 135 K (26%; +84 K) with graphite, against 66 K. Those figures count as 650 °C the 2 that didn't grow below that, and the 7 that didn't decompose (1 with graphite)."], "members": [{"member": "Ir(100)", "note": "No temperature can be given in RPBE. With shared crowding, 473 K. As the precursor lands, a ligand already lets go of much of its hold on the metal, so its binding includes that, and its first barriers aren't those of the whole molecule. Whether a search finds such a form is partly chance, and can make similar precursors' binding differ by over 2 eV. The precursor's carbon has no sink in the model's main runs, so any that stays shuts the face, and limits the growth by assumption. A lack of deposition by the precursor alone, or a window's upper end, is therefore no sign that it's stable. In the other limit, if its carbon can also become graphite with no barrier, which may be too easy, the precursor alone first goes on depositing at 175 °C in rev-vdW-DF2. Only bare C atoms and chains become graphite, so any other fragments can jam the face, and delay that by over 100 K.", "rev-vdW-DF2": 448.0, "r²SCAN+rVV10": 448.0, "optB88-vdW": 448.0}, {"member": "Ir(111)", "note": "No temperature can be given in RPBE. With shared crowding, 448 K. The precursor's carbon has no sink in the model's main runs, so any that stays shuts the face, and limits the growth by assumption. A lack of deposition by the precursor alone, or a window's upper end, is therefore no sign that it's stable. In the other limit, if its carbon can also become graphite with no barrier, which may be too easy, the precursor alone first goes on depositing at 150 °C in rev-vdW-DF2. Only bare C atoms and chains become graphite, so any other fragments can jam the face, and delay that by over 100 K.", "rev-vdW-DF2": 423.0, "r²SCAN+rVV10": 473.0, "optB88-vdW": 423.0}, {"member": "Ir(211)", "note": "In the model all sites are alike, and each fragment and top has the best place that was found, so on this face every site can act as the step's edge, and the terraces have no paths of their own. The precursor's carbon has no sink in the model's main runs, so any that stays shuts the face, and limits the growth by assumption. A lack of deposition by the precursor alone, or a window's upper end, is therefore no sign that it's stable. In the other limit, if its carbon can also become graphite with no barrier, which may be too easy, the precursor alone first goes on depositing at 200 °C in rev-vdW-DF2. Only bare C atoms and chains become graphite, so any other fragments can jam the face, and delay that by over 100 K.", "rev-vdW-DF2": 473.0, "r²SCAN+rVV10": 498.0, "optB88-vdW": 498.0, "RPBE": 573.0}], "agreement": {"margin": 25.0, "all methods but RPBE": {"on_each_member's_sign": {"agree": 3, "disagree": 0}, "on_each_pair's_order": {"agree": 0, "disagree": 0, "too_close_to_tell": 3}}, "all methods": {"on_each_member's_sign": {"agree": 3, "disagree": 0}, "on_each_pair's_order": {"agree": 0, "disagree": 0, "too_close_to_tell": 3}}, "r²SCAN+rVV10 against rev-vdW-DF2": {"on_each_member's_sign": {"agree": 3, "disagree": 0}, "on_each_pair's_order": {"agree": 0, "disagree": 0, "too_close_to_tell": 3}, "mean_difference": 25.0, "mean_absolute_difference_as_percent_of_the_mean_size": 5.6, "mean_absolute_difference_in_changes_between_members_as_percent_of_their_mean_size": 100.0}, "optB88-vdW against rev-vdW-DF2": {"on_each_member's_sign": {"agree": 3, "disagree": 0}, "on_each_pair's_order": {"agree": 1, "disagree": 0, "too_close_to_tell": 2}, "mean_difference": 8.33, "mean_absolute_difference_as_percent_of_the_mean_size": 1.9, "mean_absolute_difference_in_changes_between_members_as_percent_of_their_mean_size": 50.0}}}, {"quantity": "the width of the film's window of self-limited growth up to 400 °C, in K (25 for each temperature in it)", "methods_and_checks": ["Our own mean-field simulations of thermal ALD on one face of the film, every 25 °C from 50 to 650 °C, with rate constants from plane-wave DFT: rev-vdW-DF2's structures and vibrations, and each functional's single points. Doses are 10 Pa of the precursor for 2 s and 100 Pa of each co-reactant for 10 s. optB88-vdW is close kin to rev-vdW-DF2, and RPBE has no dispersion, which can give a molecule a false barrier to landing. The model has only the film's own surface and buries free carbon only where a quantity says so, so it can miss the decomposition that ends a real window. It assumes that by-products never return, so that an uphill cycle can run, that a dose of Si or B limits itself, and that just one layer of a compound film can react in a cycle, and mixes freely. It also assumes that H and a co-reactant's own species don't crowd the precursor's, though in DFT's layers they do. Many windows rest on that, so a note gives rev-vdW-DF2's value with shared crowding where it differs. Each cycle has its own list of steps, whose choice can change a carbon-bearing precursor's growth hundreds of times, and decide whether there is any. A full layer can jam, since a step's products need their whole size in it, which can give a false lack of growth. Growth can be very sensitive to those sizes: making one residue 7% smaller cut one cycle's a hundredfold, and giving fragments that differ only in H their own sizes, in place of one, moved some onsets by over 200 K, in several functionals alike. Growth counts as the film's where it's near its composition, the precursor doesn't go on depositing with its residues, and no one foreign solid stays favoured, with over one atom a nm² of its foreign elements on the face, through all the doses (in unlimited growth, the precursor's) of the last cycle, or of most of the last ones where they swing. One usually is after some dose, so a real film may be impure. Growth doesn't count as self-limited where a longer dose of the precursor, or of a co-reactant with Al or Zn, was found to raise the deposit steeply, to several layers. All four functionals put every checked deposition from a halide, a carbonyl or RuO4 too far uphill, by about half of its enthalpy's mean size, so a lack of growth, or etching, may be false even where they agree. This model missed our pass mark against published processes (70% of each outcome right, and temperatures within 50 K, better than guessing their median and 75% in order). So did an earlier version, whose cases guided its changes. It ran at its own doses, on flat faces, and is fitted to no case, but wasn't built blind to any. Growth counted, self-limited or not, at any temperature that the paper tried, unless one foreign solid stayed favoured. The figures are rev-vdW-DF2's. Its new cases are too few for a pass. Of 6 processes that grew the metal, it grew it in 3, but all of those are just old cases with one more dose. In 6 that grew an oxide or a nitride, it grew no metal, but nothing else either. For 7 precursors, its temperatures of decomposition were a mean 219 K from the published ones (42% of the absolute temperature; +162 K with its sign), or 120 K (23%; +40 K) if their carbon can become graphite, against 85 K for guessing their median. Many of the published ones are only upper bounds, and one is disputed. On the old cases, which are no test of the changes, it grew the metal in 19 of the 24 that did (RPBE in 4, and rev-vdW-DF2 in 2 if every adsorbate crowds every other), and wrongly in 3 of the 11 that didn't. It was off by 78 K (16%; +58 K) in 18 lowest reported temperatures of growth, against 47 K for guessing, and by 267 K (50%; +255 K) in 8 of decomposition, or 126 K (24%; +37 K) with graphite, against 86 K. Temperatures outside 50 to 650 °C count as those ends, and without graphite 9 of the 15 precursors didn't decompose below 650 °C. Most of the processes that grew the metal burn the ligands of Ru, Rh or Ir, and none confirms the model's growth from a chloride, or of a silicide or an aluminide. The model also missed our pass mark on published processes for Co, Cu, Ni, Pt, W and four nitrides, with no silicide or aluminide among them. They were listed beforehand, but the model was then changed after runs on closely related cycles, and a few weren't calculated. In rev-vdW-DF2 it grew the metal in 13 of 15 that did (7 if every adsorbate crowds every other, and 4 in RPBE), though two of those were only a Cu precursor's own decomposition. The count stayed at 13 until more of nitrogen's steps were added, which made it 14, but that came after these results had been seen, so the gain is no test. It grew the metal in just 2 of 12 more that had been set aside as poorer tests. It grew a conducting nitride in 2 of 10 that did, and only from 450 °C. Of 28 that gave an oxide, another nitride or nothing, it wrongly grew the conductor in 11 (4 with that crowding), and nothing in 14. With O₂ or O₃ as the only co-reactant, all 12 processes of Co, Cu, Ni and W really gave oxides, but it gave the metal in 7. It was off by a mean 122 K (23% of the absolute temperature; +89 K with its sign) in 11 lowest reported temperatures of growth, most of all on the nitrides, against 79 K for guessing their median. In 11 temperatures of decomposition, many only bounds and none on Cu or Ni, it was off by 264 K (51%; +264 K), or 135 K (26%; +84 K) with graphite, against 66 K. Those figures count as 650 °C the 2 that didn't grow below that, and the 7 that didn't decompose (1 with graphite)."], "members": [{"member": "Ir(100)", "note": "As the precursor lands, a ligand already lets go of much of its hold on the metal, so its binding includes that, and its first barriers aren't those of the whole molecule. Whether a search finds such a form is partly chance, and can make similar precursors' binding differ by over 2 eV. The precursor's carbon has no sink in the model's main runs, so any that stays shuts the face, and limits the growth by assumption. A lack of deposition by the precursor alone, or a window's upper end, is therefore no sign that it's stable. In the other limit, if its carbon can also become graphite with no barrier, which may be too easy, the precursor alone first goes on depositing at 175 °C in rev-vdW-DF2. Only bare C atoms and chains become graphite, so any other fragments can jam the face, and delay that by over 100 K.", "rev-vdW-DF2": 0.0, "r²SCAN+rVV10": 0.0, "optB88-vdW": 0.0, "RPBE": 0.0}, {"member": "Ir(111)", "note": "The precursor's carbon has no sink in the model's main runs, so any that stays shuts the face, and limits the growth by assumption. A lack of deposition by the precursor alone, or a window's upper end, is therefore no sign that it's stable. In the other limit, if its carbon can also become graphite with no barrier, which may be too easy, the precursor alone first goes on depositing at 150 °C in rev-vdW-DF2. Only bare C atoms and chains become graphite, so any other fragments can jam the face, and delay that by over 100 K.", "rev-vdW-DF2": 0.0, "r²SCAN+rVV10": 0.0, "optB88-vdW": 0.0, "RPBE": 0.0}, {"member": "Ir(211)", "note": "In the model all sites are alike, and each fragment and top has the best place that was found, so on this face every site can act as the step's edge, and the terraces have no paths of their own. The precursor's carbon has no sink in the model's main runs, so any that stays shuts the face, and limits the growth by assumption. A lack of deposition by the precursor alone, or a window's upper end, is therefore no sign that it's stable. In the other limit, if its carbon can also become graphite with no barrier, which may be too easy, the precursor alone first goes on depositing at 200 °C in rev-vdW-DF2. Only bare C atoms and chains become graphite, so any other fragments can jam the face, and delay that by over 100 K.", "rev-vdW-DF2": 0.0, "r²SCAN+rVV10": 0.0, "optB88-vdW": 0.0, "RPBE": 0.0}], "agreement": {"margin": 25.0, "all methods but RPBE": {"on_each_member's_sign": {"agree": 0, "disagree": 0, "too_close_to_tell": 3}, "on_each_pair's_order": {"agree": 0, "disagree": 0, "too_close_to_tell": 3}}, "all methods": {"on_each_member's_sign": {"agree": 0, "disagree": 0, "too_close_to_tell": 3}, "on_each_pair's_order": {"agree": 0, "disagree": 0, "too_close_to_tell": 3}}, "r²SCAN+rVV10 against rev-vdW-DF2": {"on_each_member's_sign": {"agree": 0, "disagree": 0, "too_close_to_tell": 3}, "on_each_pair's_order": {"agree": 0, "disagree": 0, "too_close_to_tell": 3}, "mean_difference": 0.0, "mean_absolute_difference_as_percent_of_the_mean_size": null, "mean_absolute_difference_in_changes_between_members_as_percent_of_their_mean_size": null}, "optB88-vdW against rev-vdW-DF2": {"on_each_member's_sign": {"agree": 0, "disagree": 0, "too_close_to_tell": 3}, "on_each_pair's_order": {"agree": 0, "disagree": 0, "too_close_to_tell": 3}, "mean_difference": 0.0, "mean_absolute_difference_as_percent_of_the_mean_size": null, "mean_absolute_difference_in_changes_between_members_as_percent_of_their_mean_size": null}, "RPBE against rev-vdW-DF2": {"on_each_member's_sign": {"agree": 0, "disagree": 0, "too_close_to_tell": 3}, "on_each_pair's_order": {"agree": 0, "disagree": 0, "too_close_to_tell": 3}, "mean_difference": 0.0, "mean_absolute_difference_as_percent_of_the_mean_size": null, "mean_absolute_difference_in_changes_between_members_as_percent_of_their_mean_size": null}}}]}